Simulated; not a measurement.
{"formula": "Ba4GeSi", "space_group": "R-3m", "property": "orbital make-up of the electronic states", "method": {"name": "r²SCAN, with Löwdin's projections of the states", "program": "our DFT code", "known_error": "In our tests on 61 crystals, our DFT code and VASP agreed within 0.05 eV on a centre and 1 point on a share nine times in ten, but another choice of orbitals often changes a share by 10 to 60% of itself, and typically moves a centre by 0.1 eV, or by 0.3 for an early metal's d and 0.7 for a metal's p."}, "notes": ["Our DFT code projects the states on free atoms' orbitals, made orthogonal by Löwdin's method, and our own script averages over energy, so counts and shares are approximate.", "A shell's centre is the mean energy of the middle 80% of its filled states, over all its element's atoms, and its marks are the means around their 10% and 90% points. Its count includes its share of the bonds, so a formally empty shell has one too.", "Energies are from the valence-band top, and states are counted down to −17 eV. A shell may have gaps between its marks, so its centre is a mean and needn't be a level. Weight in a distant band can pull a mark far out, and the centre too.", "The shares of the highest filled and the lowest empty state are means over any states that are degenerate with them. Those within 0.3 eV can differ, since a flatter band nearby can outweigh that state.", "The rest of the states lies in shells that aren't named, such as most elements' outer s, or in no orbital, as between the atoms. Most metals' empty p shells aren't projected on, so their neighbours' counts and shares take in part of that weight.", "The empty d shell of Ba is projected on for the shares, and not for the counts.", "The d shell of Ba is wide enough to take in part of the neighbours' states, so its weight in the filled states can be too high.", "These states are calculated without spin–orbit coupling, which would split Ba 5p."], "caution": "The crystal's structure or ground state is in some doubt; see the notes after the results.", "values": {"filled_shells": {"Ba 5p": {"electrons_per_atom": 6.0, "centre_eV": -14.07, "lower_mark_eV": -14.4, "upper_mark_eV": -13.8}, "Ge 4s": {"electrons_per_atom": 1.7, "centre_eV": -7.0, "lower_mark_eV": -7.1, "upper_mark_eV": -6.9}, "Ge 4p": {"electrons_per_atom": 4.4, "centre_eV": -0.82, "lower_mark_eV": -1.8, "upper_mark_eV": -0.3}, "Si 3p": {"electrons_per_atom": 4.4, "centre_eV": -0.84, "lower_mark_eV": -1.7, "upper_mark_eV": -0.3}}, "shares_within_0.3_eV_of_the_valence_band_top_percent": {"Ge 4p": 36, "Si 3p": 32, "Ba 5d": 26, "the rest": 5}, "shares_within_0.3_eV_of_the_conduction_band_bottom_percent": {"Ba 5d": 76, "Ge 4p": 5, "Si 3p": 5, "Ge 4s": 2, "the rest": 12}, "shares_of_the_highest_filled_state_percent": {"Ge 4p": 42, "Si 3p": 39, "Ba 5d": 13, "the rest": 6}, "shares_of_the_lowest_empty_state_percent": {"Ba 5d": 70, "Ge 4s": 7, "the rest": 23}}, "structure": {"cell": {"a": 5.66, "c": 27.731}, "sites": [["Ba", "6c", 0, 0, 0.1253], ["Ba", "6c", 0, 0, 0.3753], ["Ge", "3a", 0, 0, 0], ["Si", "3b", 0, 0, 0.5]], "relaxed_in": "r²SCAN", "starting_structure": "a guess, made by putting other elements into another crystal's structure, and relaxing or resizing it with learned potentials"}, "ground_state": {"method": "r²SCAN", "program": "our DFT code", "energy_above_hull_meV_per_atom": 34, "magnetic_order": "none"}, "notes_on_the_results": {"notes": ["The highest energy at which Ba 5p holds most of the states is −13.68 eV, and the next band begins 6.45 eV above that.", "The remaining notes are on the crystal's structure and ground state.", "In r²SCAN, a gap as narrow as this crystal's is often half the real one, or less."]}, "run_times": {"this_property": ["Our DFT code, r²SCAN single point with density of states, 2 runs (6 atoms, 6×6×6 k-mesh, 12×12×12 k-mesh for the density of states): 17 s each on 16 vCPUs (AMD EPYC).", "Of these, the runs added for the analysis of the shells (methods run: r²SCAN) used 4.5 vCPU-minutes.", "Of these, the runs added for the analysis of the band edges (methods run: r²SCAN) used 4.5 vCPU-minutes.", "A calculation may also rest on runs that weren't added for it."]}}